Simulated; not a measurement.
{"reaction": "Rh(Me-amd)(CO)2 + OH → Rh(CH3NC(CH3)NCH2)(CO)2 + H2O", "what": "Abstraction in the gas: OH takes H from C.", "abbreviations": {"Me-amd": "N,N'-dimethylacetamidinate, C4H9N2"}, "about": "One reaction of two uncharged molecules in the gas. The first is a precursor for atomic layer or chemical vapour deposition, a fragment of one or the product of its earlier exchanges, and the other a co-reactant, etchant, by-product or radical that it may meet. Such reactions run where doses overlap, and are only analogues of those on a surface. The reaction was listed by rule, so the same pair may react faster in another way, and its molecules may never have been made. Each is taken as a monomer, though some, such as BH3 and many of Al's, dimerise. Formulas show which atoms are joined, and no multiple bonds.", "method": {"program": "PySCF 2.15.1, in Gaussian basis sets with density fitting. Elements beyond Kr have scalar-relativistic core potentials, and lighter ones no relativity.", "search": "The learned potential OrbMol-v2 searched each molecule's shapes, conformers and spins. It sought the path from random guesses with the bonds half made, and by drawing the free molecules together, and followed each saddle down on both sides. Isomers of one complex are taken to interconvert freely.", "structures": "The lowest few forms of each molecule and the lowest path's saddles were relaxed in ωB97X-D3(BJ), in def2-TZVP with def2-SVP on C and H. So were that path's intermediates, and the reactants' complex and the deepest one where the potential binds them by over 34 kJ/mol, in one whole spin. That functional also gave the harmonic vibrations (by finite differences), the dipoles, the Mayer bond orders and the Hirshfeld charges, whose free atoms are spherical, spin-restricted Hartree–Fock ones.", "energies": "Single points on those structures in def2-TZVPD, with no counterpoise correction. ωB97M-V is the main method, and each molecule has the spin that is lowest in it. Open shells are unrestricted, and so is a singlet saddle, pair's complex or molecule with a partly filled d shell, where ωB97X-D3(BJ) finds that lower. Those states were tested for stability only in that functional, from which the others start. The d⁰ molecules of Cr, Ru and Os were tested too, unless a doubt says otherwise, but are taken as open shells only where all four functionals prefer that by 8 kJ/mol or more, since exact exchange favours it. Other singlet molecules are restricted and untested. r²SCAN has no exact exchange, and usually puts barriers too low. Spin–orbit coupling is left out, but for the levels of free O, OH and halogen atoms, which are from separate first-order PBE0 runs in our DFT code.", "thermal_terms": "Ideal gases at 1 bar, of rigid rotors with unscaled harmonic vibrations, each in one conformer. The entropy of modes under about 100 cm⁻¹ is damped by Grimme's formula. All the methods share these terms.", "rates": "Transition-state theory from the free reactants over each saddle, with Eckart's tunnelling. That is in series with their meeting, as hard spheres 5 Å across, and with the products' parting, by detailed balance with such a meeting (or for a single product, with its falling apart at kT/h). They're forward rates, in the limit of high pressure, with any complex in a steady state. An error of 10 kJ/mol changes one eightfold at 300 °C. The shared entropies' error can be tenfold too, and isn't in the spread."}, "known_errors": ["Against measurements on small molecules, ωB97M-V missed three of our five marks. Its reaction enthalpies are off by 7 kJ/mol on average (8%) in 27 cases with no transition metal, which passed, and by 20 (24%) in 14 with one, which missed. Its 16 rates of abstraction are off threefold on average, which passed. Its 12 other rates are off twentyfold, and their changes between like cases by 106%, which missed. The worst are its only two of transition metals: Ti(NMe2)4 with NH3 is ten million times too slow, for no known reason, and Fe(CO)4 with H2, which changes spin, 20,000 times too fast. Its 20 activation energies are off by 7 kJ/mol (42%), which missed. In that order CCSD(T), which lacks that Ti case, is off by 6%, 16%, elevenfold, eightfold and 21%. Four more cases have no calculated rate. Nearly all the rates are of silanes and germanes, and none is of Mo, W, Ru, Rh or Ir, nor of an exchange between centres, a silylation, an addition to an oxo or a transfer of O.", "In 47 random cases with a rate, most of them small, a separate search from other random starts gave one over ten times higher in 1 (2%), by 300,000 times, and over ten times lower in 2.", "DFT refines only the potential's lowest saddle for a stage, unless that fails. "], "molecules": {"Rh(Me-amd)(CO)2": {"spin": "singlet", "reacting_bonds": ["C–H 1.10 Å, order 0.96"], "charges_e": ["Rh +0.22", "C -0.07"], "dipole_D": 3.68, "symmetry_number": 1}, "OH": {"spin": "doublet", "dipole_D": 1.75, "symmetry_number": 1}, "Rh(CH3NC(CH3)NCH2)(CO)2": {"spin": "doublet", "charges_e": ["Rh +0.19"], "dipole_D": 3.38, "symmetry_number": 1}, "H2O": {"spin": "singlet", "reacting_bonds": ["O–H 0.96 Å, order 1.00"], "dipole_D": 2.05, "symmetry_number": 2}}, "reaction_enthalpy_at_298_K_kJ_mol": {"ωB97M-V": -132.7, "PW6B95-D3(BJ)": -137.1, "PBE0-D3(BJ)": -134.5, "r²SCAN-D4": -139.4, "range": "6.7 kJ/mol, 5% of their mean size", "signs": "agree"}, "of_which_zero_point_kJ_mol": 1.0, "reaction_entropy_at_298_K_J_mol_K": -1.3, "ωB97M-V_reaction_free_energy_at_1_bar_kJ_mol": {"100 °C": -132.5, "200 °C": -132.9, "300 °C": -133.3, "400 °C": -133.8}, "paths": [{"whole_spin": "doublet", "tries": 88, "path": "The lowest found. A lower one may exist.", "stages": [{"no_barrier": "On the potential the free reactants can fall together into the products' complex with no barrier. ωB97X-D3(BJ) single points at 19 places on that approach, from +4 to -137 kJ/mol over those molecules in their lowest spins, show none over 4 kJ/mol, though one between two of them wouldn't show, and that functional and basis tend to bind more than ωB97M-V does."}], "lowest_complexes_found": [{"what": "the reactants' complex", "enthalpy_over_the_free_reactants_at_298_K_kJ_mol": {"ωB97M-V": -112.7, "PW6B95-D3(BJ)": -106.2, "PBE0-D3(BJ)": -103.5, "r²SCAN-D4": -125.8, "range": "22.3 kJ/mol, 20% of their mean size", "signs": "agree"}, "entropy_at_298_K_J_mol_K": -144.9, "parting": ["C–H 1.10 Å, order 0.95"], "forming": ["O–H 2.83 Å, order 0.00"], "other_bonds_between_the_two": ["Rh–O 2.13 Å, order 0.82"], "charge_on_the_first_reactants_atoms_e": 0.34, "spin_on_them": 0.73}]}], "rates": {"no_saddle": "The methods enter only by the reaction's free energy, so their agreement says nothing of the rate's error.", "°C": [100, 200, 300, 400], "log10_rate_constant_cm3_per_molecule_and_s": {"hard spheres": [-9.3, -9.2, -9.2, -9.1]}, "ωB97M-V_log10_chance_per_collision": [0.0, 0.0, 0.0, 0.0], "ωB97M-V_limited_at_300_°C_by": "the reactants' meeting, so this is only a ceiling, and the need to line up can make the real rate far lower"}, "run_times": ["search over shapes, conformers and spins, with the learned potential OrbMol-v2, 4 runs (2 to 20 atoms): 9 to 130 s each on 4 vCPUs (AMD EPYC, Intel Xeon).", "ωB97X-D3(BJ) relaxations and vibrations, and single points in four functionals, in PySCF (20 atoms): 1,319 s on 16 vCPUs (AMD EPYC).", "ωB97X-D3(BJ) relaxations and vibrations, and single points in four functionals, in PySCF, 2 runs (2 to 3 atoms): 7 to 18 s each on 4 vCPUs (AMD EPYC).", "ωB97X-D3(BJ) relaxations and vibrations, and single points in four functionals, in PySCF (19 atoms): 4,941 s on 8 vCPUs (AMD EPYC).", "search for a reaction's path, with the learned potential OrbMol-v2 (22 atoms): 962 s on 16 vCPUs (AMD EPYC).", "ωB97X-D3(BJ) single points along a path, in PySCF (22 atoms): 2,015 s on 16 vCPUs (AMD EPYC).", "ωB97X-D3(BJ) relaxation of a complex, its vibrations, and single points in four functionals, in PySCF (22 atoms): 3,093 s on 16 vCPUs (AMD EPYC)."]}